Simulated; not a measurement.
{"reaction": "SiHCl3 + SiF2 → SiHCl2SiClF2", "what": "Insertion in the gas: SiF2 inserts into the Si–Cl bond.", "about": "One reaction of two uncharged molecules in the gas. The first is a precursor for atomic layer or chemical vapour deposition, a fragment of one or the product of its earlier exchanges, and the other a co-reactant, etchant, by-product or radical that it may meet. Such reactions run where doses overlap, and are only analogues of those on a surface. The reaction was listed by rule, so the same pair may react faster in another way, and its molecules may never have been made. Each is taken as a monomer, though some, such as BH3 and many of Al's, dimerise. Formulas show which atoms are joined, and no multiple bonds.", "method": {"program": "PySCF 2.15.1, in Gaussian basis sets with density fitting. Elements beyond Kr have scalar-relativistic core potentials, and lighter ones no relativity.", "search": "The learned potential OrbMol-v2 searched each molecule's shapes, conformers and spins. It sought the path from random guesses with the bonds half made, and by drawing the free molecules together, and followed each saddle down on both sides. Isomers of one complex are taken to interconvert freely.", "structures": "The lowest few forms of each molecule and the lowest path's saddles were relaxed in ωB97X-D3(BJ), in def2-TZVP with def2-SVP on C and H. So were that path's intermediates, and the reactants' complex and the deepest one where the potential binds them by over 34 kJ/mol, in one whole spin. That functional also gave the harmonic vibrations (by finite differences), the dipoles, the Mayer bond orders and the Hirshfeld charges, whose free atoms are spherical, spin-restricted Hartree–Fock ones.", "energies": "Single points on those structures in def2-TZVPD, with no counterpoise correction. ωB97M-V is the main method, and each molecule has the spin that is lowest in it. Open shells are unrestricted, and so is a singlet saddle, pair's complex or molecule with a partly filled d shell, where ωB97X-D3(BJ) finds that lower. Those states were tested for stability only in that functional, from which the others start. The d⁰ molecules of Cr, Ru and Os were tested too, unless a doubt says otherwise, but are taken as open shells only where all four functionals prefer that by 8 kJ/mol or more, since exact exchange favours it. Other singlet molecules are restricted and untested. r²SCAN has no exact exchange, and usually puts barriers too low. Spin–orbit coupling is left out, but for the levels of free O, OH and halogen atoms, which are from separate first-order PBE0 runs in our DFT code.", "CCSD(T)": "On restricted Hartree–Fock orbitals with a frozen core, in def2-TZVPP, plus MP2's change on going to def2-QZVPP. It isn't extrapolated to a complete basis. Transition metals' outer s and p shells, and the d shells of Ga to Br and In to I, are correlated in these valence bases with no counterpoise correction, which overbinds their saddles and complexes (by up to 26 kJ/mol, or 39%, in a few tests in MP2).", "thermal_terms": "Ideal gases at 1 bar, of rigid rotors with unscaled harmonic vibrations, each in one conformer. The entropy of modes under about 100 cm⁻¹ is damped by Grimme's formula. All the methods share these terms.", "rates": "Transition-state theory from the free reactants over each saddle, with Eckart's tunnelling. That is in series with their meeting, as hard spheres 5 Å across, and with the products' parting, by detailed balance with such a meeting (or for a single product, with its falling apart at kT/h). They're forward rates, in the limit of high pressure, with any complex in a steady state. An error of 10 kJ/mol changes one eightfold at 300 °C. The shared entropies' error can be tenfold too, and isn't in the spread."}, "known_errors": ["Against measurements on small molecules, ωB97M-V missed three of our five marks. Its reaction enthalpies are off by 7 kJ/mol on average (8%) in 27 cases with no transition metal, which passed, and by 20 (24%) in 14 with one, which missed. Its 16 rates of abstraction are off threefold on average, which passed. Its 12 other rates are off twentyfold, and their changes between like cases by 106%, which missed. The worst are its only two of transition metals: Ti(NMe2)4 with NH3 is ten million times too slow, for no known reason, and Fe(CO)4 with H2, which changes spin, 20,000 times too fast. Its 20 activation energies are off by 7 kJ/mol (42%), which missed. In that order CCSD(T), which lacks that Ti case, is off by 6%, 16%, elevenfold, eightfold and 21%. Four more cases have no calculated rate. Nearly all the rates are of silanes and germanes, and none is of Mo, W, Ru, Rh or Ir, nor of an exchange between centres, a silylation, an addition to an oxo or a transfer of O.", "In 47 random cases with a rate, most of them small, a separate search from other random starts gave one over ten times higher in 1 (2%), by 300,000 times, and over ten times lower in 2.", "DFT refines only the potential's lowest saddle for a stage, unless that fails. "], "molecules": {"SiHCl3": {"spin": "singlet", "reacting_bonds": ["Si–Cl 2.03 Å, order 1.22"], "charges_e": ["Si +0.35"], "dipole_D": 0.83, "symmetry_number": 3}, "SiF2": {"spin": "singlet", "dipole_D": 1.09, "symmetry_number": 2}, "SiHCl2SiClF2": {"spin": "singlet", "reacting_bonds": ["Si–Si 2.32 Å, order 0.89", "Si–Cl 2.02 Å, order 1.24"], "charges_e": ["Si +0.27", "Si +0.40"], "dipole_D": 1.01, "symmetry_number": 1}}, "the_parted_bond_in_the_product": "Si–Cl 3.56 Å, order 0.03", "reaction_enthalpy_at_298_K_kJ_mol": {"ωB97M-V": -109.5, "PW6B95-D3(BJ)": -124.5, "PBE0-D3(BJ)": -141.3, "r²SCAN-D4": -145.9, "CCSD(T)": -124.3, "range": "36.4 kJ/mol, 28% of their mean size", "signs": "agree"}, "of_which_zero_point_kJ_mol": 6.6, "reaction_entropy_at_298_K_J_mol_K": -159.7, "ωB97M-V_reaction_free_energy_at_1_bar_kJ_mol": {"100 °C": -49.0, "200 °C": -32.0, "300 °C": -15.0, "400 °C": 1.9}, "paths": [{"whole_spin": "singlet", "tries": 192, "path": "The lowest found. A lower one may exist.", "stages": [{"saddle_between": "the reactants' complex and the product, by descents in DFT", "imaginary_mode_cm-1": "207i", "enthalpy_over_the_free_reactants_at_298_K_kJ_mol": {"ωB97M-V": 70.6, "PW6B95-D3(BJ)": 54.8, "PBE0-D3(BJ)": 44.5, "r²SCAN-D4": 41.5, "CCSD(T)": 72.8, "range": "31.3 kJ/mol, 55% of their mean size", "signs": "agree"}, "of_which_zero_point_kJ_mol": 3.8, "entropy_at_298_K_J_mol_K": -163.1, "parting": ["Si–Cl 2.19 Å, order 0.83"], "forming": ["Si–Si 2.53 Å, order 0.60", "Si–Cl 2.47 Å, order 0.48"], "charge_on_the_first_reactants_atoms_e": -0.01, "structure_Å": "Cl 0.00 0.00 0.00; Si 0.62 1.01 1.67; H 1.82 1.69 1.16; Cl -0.40 2.90 2.14; Cl 1.40 -0.04 3.24; F -2.05 1.17 4.20; Si -1.70 0.87 2.68; F -3.06 1.20 1.90"}]}], "rates": {"°C": [100, 200, 300, 400], "log10_rate_constant_cm3_per_molecule_and_s": {"ωB97M-V": [-24.9, -22.7, -21.3, -20.2], "PW6B95-D3(BJ)": [-22.7, -21.0, -19.8, -19.0], "PBE0-D3(BJ)": [-21.2, -19.8, -18.9, -18.2], "r²SCAN-D4": [-20.8, -19.5, -18.6, -18.0], "CCSD(T)": [-25.2, -23.0, -21.5, -20.4], "range": [4.4, 3.5, 2.9, 2.4]}, "ωB97M-V_log10_chance_per_collision": [-15.4, -13.3, -11.9, -10.9], "ωB97M-V_limited_at_300_°C_by": "a saddle", "ωB97M-V_tunnelling_factor_at_the_highest_saddle": [1.0, 1.0, 1.0, 1.0]}, "doubts": ["A single product has to lose its energy in collisions, so at a reactor's low pressure the rate can be far lower, or the product may fall apart in another way."], "run_times": ["search over shapes, conformers and spins, with the learned potential OrbMol-v2, 3 runs (3 to 8 atoms): 10 to 15 s each on 4 vCPUs (AMD EPYC).", "ωB97X-D3(BJ) relaxations and vibrations, and single points in four functionals, in PySCF, 2 runs (5 to 8 atoms): 83 to 469 s each on 8 vCPUs (AMD EPYC, Intel Xeon).", "ωB97X-D3(BJ) relaxations and vibrations, and single points in four functionals, in PySCF (3 atoms): 40 s on 4 vCPUs (AMD EPYC).", "search for a reaction's path, with the learned potential OrbMol-v2, 2 runs (8 atoms): 95 to 218 s each on 16 vCPUs (AMD EPYC).", "ωB97X-D3(BJ) saddle search and vibrations, and single points in four functionals, in PySCF (8 atoms): 978 s on 8 vCPUs (Intel Xeon).", "CCSD(T) in a triple-zeta basis, and MP2 in that and a quadruple-zeta one, in PySCF, 2 runs (8 atoms): 799 to 1,178 s each on 16 vCPUs (AMD EPYC).", "CCSD(T) in a triple-zeta basis, and MP2 in that and a quadruple-zeta one, in PySCF, 2 runs (3 to 5 atoms): 43 to 143 s each on 4 vCPUs (AMD EPYC)."]}